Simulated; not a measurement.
{"series": "Ordered monolayers: R = butyl; bare Ag(111); 4.63 molecules per nm²", "what_changes": "the head", "about": "These values are gathered from the members' own records, and the series may have further members that aren't given here. A pair of members is compared in the methods that have both. The methods disagree on it if two put it in opposite orders, each by more than any stated margin, and it's otherwise too close to tell if one is within that margin. Signs are counted likewise. A percentage is null where the mean size is within the margin. Agreement between methods doesn't show that they're right.", "quantities": [{"quantity": "the energy of the equation, per molecule, in eV", "methods_and_checks": ["Plane-wave PAW DFT in VASP 6.6.1, at 0 K with no vibrations. rev-vdW-DF2 relaxed the structures, and r²SCAN+rVV10, optB88-vdW and BEEF-vdW are single points on those. These calculations missed our marks against measured monolayers, as their changes of work function are off by 69 to 87%, mostly too negative, and their energies are unchecked. A second, harder search of 55 random layers found a packing over 0.1 eV lower for 3 of them, by up to 0.3 eV (16%). It moved their changes of work function, which depend strongly on the packing, by about 0.14 eV (12%) on average, and by up to 1.6 eV."], "members": [{"member": "R–COOH → RCOO* + ½ H₂", "rev-vdW-DF2": -0.47, "r²SCAN+rVV10": -0.7, "optB88-vdW": -0.72, "BEEF-vdW": -0.24}, {"member": "R–C≡CH → RCC* + ½ H₂", "rev-vdW-DF2": -0.33, "r²SCAN+rVV10": -0.49, "optB88-vdW": -0.46, "BEEF-vdW": 0.08}, {"member": "R–NH₂ → RNH₂*", "rev-vdW-DF2": -0.7, "r²SCAN+rVV10": -0.78, "optB88-vdW": -0.86, "BEEF-vdW": -0.44}, {"member": "R–OH → RO* + ½ H₂", "rev-vdW-DF2": -0.03, "r²SCAN+rVV10": -0.19, "optB88-vdW": -0.23, "BEEF-vdW": 0.24}, {"member": "R–PO(OH)₂ → RPO₃* + H₂", "note": "This layer is overcrowded: in rev-vdW-DF2 that of 3.47 per nm², at -0.16 eV a molecule, is lower even per area.", "rev-vdW-DF2": 0.19, "r²SCAN+rVV10": -0.19, "optB88-vdW": -0.14, "BEEF-vdW": 0.61}, {"member": "R–PO(OH)₂ → RPO₃H* + ½ H₂", "rev-vdW-DF2": -1.29, "r²SCAN+rVV10": -1.59, "optB88-vdW": -1.58, "BEEF-vdW": -0.81}, {"member": "R–SH → RS* + ½ H₂", "rev-vdW-DF2": -0.97, "r²SCAN+rVV10": -1.11, "optB88-vdW": -1.11, "BEEF-vdW": -0.5}, {"member": "R–SO₃H → RSO₃* + ½ H₂", "rev-vdW-DF2": -1.05, "r²SCAN+rVV10": -1.39, "optB88-vdW": -1.34, "BEEF-vdW": -0.73}], "agreement": {"margin": 0.1, "all methods": {"on_each_member's_sign": {"agree": 5, "disagree": 2, "too_close_to_tell": 1}, "on_each_pair's_order": {"agree": 23, "disagree": 0, "too_close_to_tell": 5}}, "r²SCAN+rVV10 against rev-vdW-DF2": {"on_each_member's_sign": {"agree": 6, "disagree": 1, "too_close_to_tell": 1}, "on_each_pair's_order": {"agree": 25, "disagree": 0, "too_close_to_tell": 3}, "mean_difference": -0.224, "mean_absolute_difference_as_percent_of_the_mean_size": 35.6, "mean_absolute_difference_in_changes_between_members_as_percent_of_their_mean_size": 20.4}, "optB88-vdW against rev-vdW-DF2": {"on_each_member's_sign": {"agree": 6, "disagree": 1, "too_close_to_tell": 1}, "on_each_pair's_order": {"agree": 26, "disagree": 0, "too_close_to_tell": 2}, "mean_difference": -0.224, "mean_absolute_difference_as_percent_of_the_mean_size": 35.6, "mean_absolute_difference_in_changes_between_members_as_percent_of_their_mean_size": 14.7}, "BEEF-vdW against rev-vdW-DF2": {"on_each_member's_sign": {"agree": 6, "disagree": 0, "too_close_to_tell": 2}, "on_each_pair's_order": {"agree": 25, "disagree": 0, "too_close_to_tell": 3}, "mean_difference": 0.357, "mean_absolute_difference_as_percent_of_the_mean_size": 56.9, "mean_absolute_difference_in_changes_between_members_as_percent_of_their_mean_size": 19.0}}}, {"quantity": "the change of work function, in eV", "methods_and_checks": ["Plane-wave PAW DFT in VASP 6.6.1, at 0 K with no vibrations. rev-vdW-DF2 relaxed the structures, and r²SCAN+rVV10, optB88-vdW and BEEF-vdW are single points on those. These calculations missed our marks against measured monolayers, as their changes of work function are off by 69 to 87%, mostly too negative, and their energies are unchecked. A second, harder search of 55 random layers found a packing over 0.1 eV lower for 3 of them, by up to 0.3 eV (16%). It moved their changes of work function, which depend strongly on the packing, by about 0.14 eV (12%) on average, and by up to 1.6 eV."], "members": [{"member": "R–COOH → RCOO* + ½ H₂", "rev-vdW-DF2": -0.49, "r²SCAN+rVV10": -0.4, "optB88-vdW": -0.48, "BEEF-vdW": -0.25}, {"member": "R–C≡CH → RCC* + ½ H₂", "rev-vdW-DF2": -1.6, "r²SCAN+rVV10": -1.59, "optB88-vdW": -1.52, "BEEF-vdW": -1.41}, {"member": "R–NH₂ → RNH₂*", "rev-vdW-DF2": -2.36, "r²SCAN+rVV10": -2.39, "optB88-vdW": -2.36, "BEEF-vdW": -2.25}, {"member": "R–OH → RO* + ½ H₂", "rev-vdW-DF2": -0.9, "r²SCAN+rVV10": -0.81, "optB88-vdW": -0.83, "BEEF-vdW": -0.69}, {"member": "R–PO(OH)₂ → RPO₃* + H₂", "note": "This layer is overcrowded: in rev-vdW-DF2 that of 3.47 per nm², at -0.16 eV a molecule, is lower even per area.", "rev-vdW-DF2": 0.42, "r²SCAN+rVV10": 0.68, "optB88-vdW": 0.48, "BEEF-vdW": 0.74}, {"member": "R–PO(OH)₂ → RPO₃H* + ½ H₂", "rev-vdW-DF2": -0.81, "r²SCAN+rVV10": -0.71, "optB88-vdW": -0.76, "BEEF-vdW": -0.56}, {"member": "R–SH → RS* + ½ H₂", "rev-vdW-DF2": -0.56, "r²SCAN+rVV10": -0.46, "optB88-vdW": -0.52, "BEEF-vdW": -0.32}, {"member": "R–SO₃H → RSO₃* + ½ H₂", "rev-vdW-DF2": -1.16, "r²SCAN+rVV10": -1.09, "optB88-vdW": -1.13, "BEEF-vdW": -0.9}], "agreement": {"margin": 0.3, "all methods": {"on_each_member's_sign": {"agree": 7, "disagree": 0, "too_close_to_tell": 1}, "on_each_pair's_order": {"agree": 23, "disagree": 0, "too_close_to_tell": 5}}, "r²SCAN+rVV10 against rev-vdW-DF2": {"on_each_member's_sign": {"agree": 8, "disagree": 0}, "on_each_pair's_order": {"agree": 24, "disagree": 0, "too_close_to_tell": 4}, "mean_difference": 0.0862, "mean_absolute_difference_as_percent_of_the_mean_size": 9.0, "mean_absolute_difference_in_changes_between_members_as_percent_of_their_mean_size": 9.6}, "optB88-vdW against rev-vdW-DF2": {"on_each_member's_sign": {"agree": 8, "disagree": 0}, "on_each_pair's_order": {"agree": 23, "disagree": 0, "too_close_to_tell": 5}, "mean_difference": 0.0425, "mean_absolute_difference_as_percent_of_the_mean_size": 4.1, "mean_absolute_difference_in_changes_between_members_as_percent_of_their_mean_size": 3.6}, "BEEF-vdW against rev-vdW-DF2": {"on_each_member's_sign": {"agree": 7, "disagree": 0, "too_close_to_tell": 1}, "on_each_pair's_order": {"agree": 24, "disagree": 0, "too_close_to_tell": 4}, "mean_difference": 0.228, "mean_absolute_difference_as_percent_of_the_mean_size": 21.9, "mean_absolute_difference_in_changes_between_members_as_percent_of_their_mean_size": 7.2}}}]}